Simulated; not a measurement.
{"material": "Pm-3m KTaO₃(110) on Fm-3m ZrO₂(110)", "family": "junctions of semiconductors and insulators", "design": {"substrate": "ZrO2 Fm-3m", "film": "KTaO3", "fit": 1}, "method": "One abrupt interface between two stoichiometric slabs in vacuum, at 0 K, with the film strained to the substrate. Indices are on the axes of each space group's standard setting. Each crystal was relaxed beforehand in r²SCAN+rVV10 in VASP. The learned potential PET-MAD ranked its faces and endings, and with D3 chose the arrangement, and but for magnetic metals and some other magnets set the film's thinning and inner displacements and each slab's far face, which DFT holds as they are. r²SCAN+rVV10 in our DFT code (PAW, 480 eV, dipole correction) relaxed up to 6 Å on each side of the interface, and the same atoms of each slab alone, for up to three pairs of endings. The values are those of the pair with the highest work of separation less the cost of its two cuts, which is the potential's less what the bare slabs gain in DFT. Band edges are those of the unstrained bulk crystals in HSE06, plus any spin–orbit shift from r²SCAN in VASP, lined up by the atoms' potentials in each slab's middle, and followed to the interface along any field there.", "check_against_measurements": {"summary": "The valence offsets were compared with published measurements on 103 pairs, whatever face was measured, and the conduction offsets on 40, many of them derived from measured gaps. They were 0.91 and 0.93 eV off (root mean square). Half of the valence offsets were within 0.38 eV, but 19 missed by over 1 eV, and the worst by 3.9 eV. Sorted afterwards, those with a face that is said to be made neutral by a partly filled plane, or with a warning of a field, did no better than predicting no change, and those with a gap of over 6 eV were about 1.2 eV off. The work and the dipole are unchecked. About a fifth of the library was added after this comparison: most of its magnets, ordered alloys and semimetals, every crystal of over 24 atoms, and those with Pr, Nd or a noble gas.", "properties": {"valence offset": {"bar": "missed, with a mean error in a change of 0.92 eV, against a bar of 0.35 and 1.76 for predicting no change", "least_change_taken_as_resolved": "0.95 eV"}, "conduction offset": {"bar": "missed, with a mean error in a change of 0.70 eV, against a bar of 0.35 and 1.42 for predicting no change", "least_change_taken_as_resolved": "0.95 eV"}}}, "known_limit": "Our DFT code often warns that a k-mesh, which is shifted off Γ, lacks the crystal's symmetry. For 107 bulk crystals with that warning, the HSE06 gaps were within 0.1 eV of VASP's. Its effect on the slabs is untested.", "warnings": ["Nothing tests how far the two crystals would react in time, or whether this interface could be grown. Other faces, endings or oxygen contents can give very different values."], "caution": "Some of these results are doubtful; see the notes after them.", "substrate": {"formula": "ZrO2", "space_group": "Fm-3m", "lattice_lengths_A": [5.081, 5.081, 5.081], "face": "(110)", "cells_in_the_ending": 1, "outer_planes_before_relaxing": "ZrO₂, ZrO₂ at 1.8 Å", "on_the_relaxed_bare_face": "each element's outermost atom lies at a depth of 0.0 Å for O and 0.3 Å for Zr", "hse06_gap_eV": 5.0, "r2scan_rvv10_gap_without_spin_orbit_coupling_eV": 3.89, "spin_orbit_coupling_included": true, "bare_ionisation_energy_eV": 6.53, "bare_electron_affinity_eV": 1.54}, "film": {"formula": "KTaO3", "space_group": "Pm-3m", "lattice_lengths_A": [3.982, 3.982, 3.982], "face": "(110)", "cells_in_the_ending": 1, "outer_planes_before_relaxing": "O, KTaO at 1.4 Å, O₂ at 2.8 Å (the cut goes through a plane of O₂, and leaves it partly filled, with O)", "on_the_relaxed_bare_face": "each element's outermost atom lies at a depth of 0.0 Å for O, 0.8 Å for K and 1.5 Å for Ta", "note": "The lattice lengths are the unstrained crystal's, and the bare levels the strained film's.", "hse06_gap_eV": 3.43, "r2scan_rvv10_gap_without_spin_orbit_coupling_eV": 2.63, "spin_orbit_coupling_included": true, "bare_ionisation_energy_eV": 7.87, "bare_electron_affinity_eV": 4.44}, "fit": "3 cells of KTaO₃(110) on 4 of ZrO₂(110), with [1-11] along [1-10], in 73.0 Å² and 237 atoms; the film is strained by +4.2% and +4.2% in the plane and −2.5% along its normal", "values": {"valence_offset_eV": -0.61, "conduction_offset_eV": -2.17, "work_of_separation_J_per_m2": 1.79, "shortest_distance_across_A": 1.91, "interface_dipole_eV": 0.73, "alignment": "staggered (type II), with the lower conduction edge in KTaO₃ and the higher valence edge in ZrO₂"}, "standard_errors": {}, "definitions": {"valence_offset_eV": "The film's valence edge less the substrate's.", "conduction_offset_eV": "The film's conduction edge less the substrate's.", "work_of_separation_J_per_m2": "The energy to part the interface into two relaxed slabs, with the film still strained.", "shortest_distance_across_A": "The shortest distance between an atom of the substrate and one of the film.", "interface_dipole_eV": "How far joining raises the film's levels against the substrate's, from where a common vacuum level puts them."}, "search": ["the learned potential PET-MAD, with D3's dispersion, relaxed 32 placings, and has a work of separation of 1.84 J/m² for this one", "ZrO₂ ends, before relaxing and in one cell of its face, in ZrO₂, ZrO₂ at 1.8 Å", "KTaO₃ ends, before relaxing and in one cell of its face, in O, KTaO at 1.4 Å, O₂ at 2.8 Å (the cut goes through a plane of O₂, and leaves it partly filled, with O)"], "other_endings": [], "bonding": "shortest distance across 1.91 Å (Ta–O, the film's atom first); contacts within 1.17 times their covalent radii and 0.7 Å of both atoms' shortest: Ta–O 1.4 per nm² at 1.91 Å, O–Zr 4.1 per nm² at 2.07–2.10 Å, K–O 4.1 per nm² at 2.84–3.11 Å", "structure": {"cell_A": [[7.185, 0.0, 0.0], [0.0, 10.161, 0.0], [0.0, 0.0, 53.76]], "symbols": "Zr O O Zr O O Zr O O Zr O O Zr O O Zr O O Zr O O Zr O O Zr O O Zr O O Zr O O Zr O O Zr O O Zr O O Zr O O Zr O O Zr O O Zr O O Zr O O Zr O O Zr O O Zr O O Zr O O Zr O O Zr O O Zr O O Zr O O Zr O O Zr O O Zr O O Zr O O Zr O O Zr O O Zr O O Zr O O Zr O O Zr O O Zr O O Zr O O Zr O O Zr O O Zr O O Zr O O Zr O O O K Ta O O O K Ta O O O K Ta O O O K Ta O O O K Ta O O O K Ta O O O K Ta O O O K Ta O O O K Ta O O O K Ta O O O K Ta O O O K Ta O O O K Ta O O O K Ta O O O K Ta O O O K Ta O O O K Ta O O O K Ta O O O K Ta O O O K Ta O O O K Ta O O", "substrate_atoms": 132, "positions_from_the_learned_potential_A": [[0.0, 10.16, 7.66], [1.8, 1.23, 7.39], [1.8, 3.86, 7.39], [1.8, 2.54, 9.05], [0.0, 3.8, 9.23], [0.0, 1.27, 9.23], [7.18, 0.0, 11.1], [1.8, 1.27, 11.02], [1.8, 3.82, 11.02], [1.8, 2.54, 12.81], [0.0, 3.81, 12.81], [0.0, 1.27, 12.81], [0.0, 0.0, 14.61], [1.8, 1.27, 14.61], [1.8, 3.81, 14.61], [1.8, 2.54, 16.4], [0.0, 3.81, 16.4], [0.0, 1.27, 16.4], [0.0, 0.0, 18.2], [1.8, 1.27, 18.2], [1.8, 3.81, 18.2], [1.8, 2.54, 20.0], [0.0, 3.81, 20.0], [0.0, 1.27, 20.0], [0.06, 0.03, 21.71], [1.87, 1.44, 21.84], [1.78, 4.03, 21.62], [1.81, 2.34, 23.77], [0.17, 3.63, 23.59], [7.15, 1.13, 23.47], [7.16, 10.01, 25.25], [1.66, 1.08, 25.33], [1.91, 3.64, 25.6], [0.0, 5.08, 7.66], [1.8, 6.31, 7.39], [1.8, 8.94, 7.39], [1.8, 7.62, 9.05], [0.0, 8.88, 9.23], [0.0, 6.35, 9.23], [7.18, 5.08, 11.1], [1.8, 6.35, 11.02], [1.8, 8.9, 11.02], [1.8, 7.62, 12.81], [0.0, 8.89, 12.81], [0.0, 6.35, 12.81], [0.0, 5.08, 14.61], [1.8, 6.35, 14.61], [1.8, 8.89, 14.61], [1.8, 7.62, 16.4], [0.0, 8.89, 16.4], [0.0, 6.35, 16.4], [0.0, 5.08, 18.2], [1.8, 6.35, 18.2], [1.8, 8.89, 18.2], [1.8, 7.62, 20.0], [0.0, 8.89, 20.0], [0.0, 6.35, 20.0], [0.01, 5.09, 21.79], [1.8, 6.5, 21.99], [1.77, 9.11, 21.6], [1.84, 7.5, 23.92], [0.12, 8.73, 23.63], [6.93, 6.2, 23.83], [0.17, 4.78, 25.31], [1.77, 6.15, 25.47], [2.02, 8.78, 25.56], [3.59, 10.16, 7.66], [5.39, 1.23, 7.39], [5.39, 3.86, 7.39], [5.39, 2.54, 9.05], [3.59, 3.8, 9.23], [3.59, 1.27, 9.23], [3.59, 0.0, 11.1], [5.39, 1.27, 11.02], [5.39, 3.82, 11.02], [5.39, 2.54, 12.81], [3.59, 3.81, 12.81], [3.59, 1.27, 12.81], [3.59, 0.0, 14.61], [5.39, 1.27, 14.61], [5.39, 3.81, 14.61], [5.39, 2.54, 16.4], [3.59, 3.81, 16.4], [3.59, 1.27, 16.4], [3.59, 0.0, 18.2], [5.39, 1.27, 18.2], [5.39, 3.81, 18.2], [5.39, 2.54, 20.0], [3.59, 3.81, 20.0], [3.59, 1.27, 20.0], [3.56, 0.02, 21.74], [5.32, 1.42, 21.77], [5.42, 3.95, 21.87], [5.43, 2.45, 23.67], [3.46, 3.65, 23.52], [3.67, 1.13, 23.67], [3.6, 10.08, 25.3], [5.61, 1.22, 25.39], [5.39, 4.01, 25.15], [3.59, 5.08, 7.66], [5.39, 6.31, 7.39], [5.39, 8.94, 7.39], [5.39, 7.62, 9.05], [3.59, 8.88, 9.23], [3.59, 6.35, 9.23], [3.59, 5.08, 11.1], [5.39, 6.35, 11.02], [5.39, 8.9, 11.02], [5.39, 7.62, 12.81], [3.59, 8.89, 12.81], [3.59, 6.35, 12.81], [3.59, 5.08, 14.61], [5.39, 6.35, 14.61], [5.39, 8.89, 14.61], [5.39, 7.62, 16.4], [3.59, 8.89, 16.4], [3.59, 6.35, 16.4], [3.59, 5.08, 18.2], [5.39, 6.35, 18.2], [5.39, 8.89, 18.2], [5.39, 7.62, 20.0], [3.59, 8.89, 20.0], [3.59, 6.35, 20.0], [3.58, 5.05, 21.79], [5.36, 6.48, 21.76], [5.44, 9.03, 21.84], [5.37, 7.71, 23.49], [3.47, 8.75, 23.42], [3.8, 6.24, 23.84], [3.54, 4.87, 25.32], [4.3, 5.71, 27.11], [5.23, 8.74, 25.29], [1.37, 7.98, 46.37], [4.06, 8.76, 45.52], [0.71, 8.65, 44.86], [6.4, 6.96, 44.87], [6.3, 9.55, 43.86], [1.72, 7.78, 43.56], [6.64, 6.91, 42.21], [5.51, 0.2, 42.3], [4.17, 8.52, 42.28], [1.81, 7.72, 40.91], [6.6, 9.42, 40.92], [4.2, 8.57, 39.54], [0.61, 8.57, 39.54], [6.6, 6.88, 39.54], [6.6, 9.42, 38.17], [1.81, 7.72, 38.18], [6.6, 6.88, 36.8], [5.4, 0.11, 36.8], [4.2, 8.57, 36.8], [1.81, 7.72, 35.43], [6.6, 9.42, 35.43], [4.2, 8.57, 34.06], [0.61, 8.57, 34.06], [6.6, 6.88, 34.06], [6.57, 9.42, 32.71], [1.75, 7.75, 32.63], [6.62, 6.85, 31.35], [5.48, 0.22, 31.42], [4.15, 8.53, 31.3], [1.88, 7.62, 29.76], [6.51, 9.36, 30.02], [4.28, 8.44, 28.16], [0.56, 8.78, 28.78], [6.56, 6.94, 28.62], [6.96, 9.4, 27.23], [3.77, 1.2, 46.37], [6.46, 1.99, 45.52], [3.1, 1.88, 44.86], [1.61, 0.18, 44.87], [1.51, 2.78, 43.86], [4.11, 1.0, 43.56], [1.85, 0.14, 42.21], [0.72, 3.59, 42.3], [6.57, 1.74, 42.28], [4.21, 0.95, 40.91], [1.81, 2.64, 40.92], [6.6, 1.8, 39.54], [3.01, 1.8, 39.54], [1.81, 0.11, 39.54], [1.81, 2.64, 38.17], [4.2, 0.95, 38.18], [1.81, 0.1, 36.8], [0.61, 3.49, 36.8], [6.6, 1.8, 36.8], [4.21, 0.95, 35.43], [1.81, 2.64, 35.43], [6.6, 1.8, 34.06], [3.01, 1.8, 34.06], [1.81, 0.11, 34.06], [1.85, 2.6, 32.63], [4.21, 0.93, 32.71], [1.84, 0.14, 31.43], [0.66, 3.6, 31.22], [6.56, 1.73, 31.32], [4.21, 0.89, 30.0], [1.68, 2.65, 29.78], [6.52, 1.94, 27.98], [3.14, 1.71, 28.72], [1.73, 0.08, 28.86], [3.69, 0.76, 27.22], [6.16, 4.59, 46.37], [1.66, 5.37, 45.52], [5.5, 5.26, 44.86], [4.0, 3.57, 44.87], [3.91, 6.16, 43.86], [6.51, 4.39, 43.56], [4.25, 3.52, 42.21], [3.12, 6.98, 42.3], [1.78, 5.13, 42.28], [6.6, 4.34, 40.91], [4.2, 6.03, 40.92], [1.81, 5.18, 39.54], [5.4, 5.19, 39.54], [4.2, 3.49, 39.54], [4.21, 6.03, 38.17], [6.6, 4.34, 38.18], [4.2, 3.49, 36.8], [3.01, 6.88, 36.8], [1.81, 5.19, 36.8], [6.6, 4.34, 35.43], [4.2, 6.03, 35.43], [1.81, 5.18, 34.06], [5.4, 5.19, 34.06], [4.2, 3.49, 34.06], [4.19, 6.03, 32.67], [6.6, 4.32, 32.68], [4.23, 3.58, 31.29], [3.12, 6.97, 31.23], [1.76, 5.11, 31.26], [6.54, 4.29, 29.95], [4.2, 6.04, 29.91], [1.97, 5.21, 28.43], [5.58, 5.34, 28.48], [4.12, 3.28, 28.52], [6.85, 4.56, 27.3]], "relaxed_positions_A": [[0.0, 10.16, 7.66], [1.8, 1.23, 7.39], [1.8, 3.86, 7.39], [1.8, 2.54, 9.05], [0.0, 3.8, 9.23], [0.0, 1.27, 9.23], [7.18, 0.0, 11.1], [1.8, 1.27, 11.02], [1.8, 3.82, 11.02], [1.8, 2.54, 12.81], [0.0, 3.81, 12.81], [0.0, 1.27, 12.81], [0.0, 0.0, 14.61], [1.8, 1.27, 14.61], [1.8, 3.81, 14.61], [1.8, 2.54, 16.4], [0.0, 3.81, 16.4], [0.0, 1.27, 16.4], [0.0, 0.0, 18.2], [1.8, 1.27, 18.2], [1.8, 3.81, 18.2], [1.8, 2.54, 20.0], [0.0, 3.81, 20.0], [0.0, 1.27, 20.0], [0.06, 0.04, 21.72], [1.87, 1.45, 21.84], [1.78, 4.04, 21.62], [1.81, 2.33, 23.77], [0.18, 3.63, 23.59], [7.14, 1.13, 23.48], [7.13, 10.01, 25.24], [1.66, 1.05, 25.33], [1.9, 3.62, 25.62], [0.0, 5.08, 7.66], [1.8, 6.31, 7.39], [1.8, 8.94, 7.39], [1.8, 7.62, 9.05], [0.0, 8.88, 9.23], [0.0, 6.35, 9.23], [7.18, 5.08, 11.1], [1.8, 6.35, 11.02], [1.8, 8.9, 11.02], [1.8, 7.62, 12.81], [0.0, 8.89, 12.81], [0.0, 6.35, 12.81], [0.0, 5.08, 14.61], [1.8, 6.35, 14.61], [1.8, 8.89, 14.61], [1.8, 7.62, 16.4], [0.0, 8.89, 16.4], [0.0, 6.35, 16.4], [0.0, 5.08, 18.2], [1.8, 6.35, 18.2], [1.8, 8.89, 18.2], [1.8, 7.62, 20.0], [0.0, 8.89, 20.0], [0.0, 6.35, 20.0], [0.01, 5.1, 21.8], [1.81, 6.52, 22.0], [1.77, 9.12, 21.6], [1.84, 7.49, 23.94], [0.13, 8.73, 23.63], [6.93, 6.2, 23.84], [0.17, 4.77, 25.31], [1.77, 6.12, 25.47], [2.05, 8.74, 25.6], [3.59, 10.16, 7.66], [5.39, 1.23, 7.39], [5.39, 3.86, 7.39], [5.39, 2.54, 9.05], [3.59, 3.8, 9.23], [3.59, 1.27, 9.23], [3.59, 0.0, 11.1], [5.39, 1.27, 11.02], [5.39, 3.82, 11.02], [5.39, 2.54, 12.81], [3.59, 3.81, 12.81], [3.59, 1.27, 12.81], [3.59, 0.0, 14.61], [5.39, 1.27, 14.61], [5.39, 3.81, 14.61], [5.39, 2.54, 16.4], [3.59, 3.81, 16.4], [3.59, 1.27, 16.4], [3.59, 0.0, 18.2], [5.39, 1.27, 18.2], [5.39, 3.81, 18.2], [5.39, 2.54, 20.0], [3.59, 3.81, 20.0], [3.59, 1.27, 20.0], [3.56, 0.02, 21.75], [5.32, 1.43, 21.77], [5.42, 3.97, 21.88], [5.42, 2.46, 23.68], [3.45, 3.65, 23.52], [3.68, 1.13, 23.68], [3.59, 10.06, 25.31], [5.62, 1.23, 25.41], [5.39, 4.0, 25.15], [3.59, 5.08, 7.66], [5.39, 6.31, 7.39], [5.39, 8.94, 7.39], [5.39, 7.62, 9.05], [3.59, 8.88, 9.23], [3.59, 6.35, 9.23], [3.59, 5.08, 11.1], [5.39, 6.35, 11.02], [5.39, 8.9, 11.02], [5.39, 7.62, 12.81], [3.59, 8.89, 12.81], [3.59, 6.35, 12.81], [3.59, 5.08, 14.61], [5.39, 6.35, 14.61], [5.39, 8.89, 14.61], [5.39, 7.62, 16.4], [3.59, 8.89, 16.4], [3.59, 6.35, 16.4], [3.59, 5.08, 18.2], [5.39, 6.35, 18.2], [5.39, 8.89, 18.2], [5.39, 7.62, 20.0], [3.59, 8.89, 20.0], [3.59, 6.35, 20.0], [3.58, 5.05, 21.8], [5.37, 6.49, 21.76], [5.44, 9.04, 21.85], [5.37, 7.71, 23.49], [3.47, 8.75, 23.43], [3.81, 6.24, 23.85], [3.53, 4.86, 25.33], [4.3, 5.7, 27.12], [5.24, 8.74, 25.29], [1.37, 7.97, 46.36], [4.06, 8.76, 45.51], [0.71, 8.65, 44.85], [6.4, 6.95, 44.86], [6.3, 9.55, 43.85], [1.72, 7.77, 43.55], [6.65, 6.91, 42.21], [5.52, 0.2, 42.29], [4.17, 8.51, 42.27], [1.81, 7.72, 40.91], [6.6, 9.41, 40.91], [4.21, 8.57, 39.54], [0.61, 8.57, 39.54], [6.6, 6.88, 39.54], [6.6, 9.41, 38.16], [1.81, 7.72, 38.17], [6.6, 6.87, 36.79], [5.4, 0.1, 36.79], [4.21, 8.57, 36.79], [1.81, 7.72, 35.42], [6.6, 9.41, 35.42], [4.21, 8.57, 34.05], [0.61, 8.57, 34.05], [6.6, 6.88, 34.05], [6.57, 9.42, 32.71], [1.75, 7.75, 32.62], [6.62, 6.85, 31.34], [5.48, 0.21, 31.41], [4.16, 8.53, 31.3], [1.89, 7.62, 29.75], [6.51, 9.37, 30.01], [4.29, 8.44, 28.18], [0.57, 8.77, 28.78], [6.57, 6.93, 28.62], [6.97, 9.37, 27.22], [3.77, 1.2, 46.36], [6.46, 1.98, 45.51], [3.1, 1.87, 44.85], [1.61, 0.18, 44.86], [1.51, 2.77, 43.85], [4.11, 1.0, 43.55], [1.86, 0.13, 42.21], [0.73, 3.59, 42.29], [6.57, 1.74, 42.27], [4.21, 0.95, 40.91], [1.81, 2.64, 40.91], [6.6, 1.79, 39.54], [3.01, 1.79, 39.54], [1.81, 0.1, 39.54], [1.81, 2.64, 38.16], [4.21, 0.95, 38.17], [1.81, 0.1, 36.79], [0.61, 3.49, 36.79], [6.6, 1.8, 36.79], [4.21, 0.95, 35.42], [1.81, 2.64, 35.42], [6.6, 1.79, 34.05], [3.01, 1.79, 34.05], [1.81, 0.1, 34.05], [1.85, 2.6, 32.63], [4.2, 0.92, 32.7], [1.84, 0.14, 31.42], [0.67, 3.59, 31.22], [6.56, 1.72, 31.33], [4.22, 0.89, 29.99], [1.67, 2.66, 29.77], [6.52, 1.94, 28.01], [3.14, 1.71, 28.72], [1.72, 0.08, 28.86], [3.68, 0.75, 27.22], [6.16, 4.59, 46.36], [1.67, 5.37, 45.51], [5.5, 5.26, 44.85], [4.0, 3.56, 44.86], [3.91, 6.16, 43.85], [6.51, 4.39, 43.55], [4.25, 3.52, 42.21], [3.12, 6.97, 42.29], [1.78, 5.13, 42.27], [6.6, 4.33, 40.91], [4.21, 6.03, 40.91], [1.81, 5.18, 39.54], [5.4, 5.18, 39.54], [4.21, 3.49, 39.54], [4.21, 6.03, 38.16], [6.6, 4.33, 38.17], [4.21, 3.49, 36.79], [3.01, 6.88, 36.79], [1.81, 5.18, 36.79], [6.6, 4.33, 35.42], [4.21, 6.03, 35.42], [1.81, 5.18, 34.05], [5.4, 5.18, 34.05], [4.21, 3.49, 34.05], [4.19, 6.03, 32.67], [6.59, 4.33, 32.68], [4.24, 3.59, 31.28], [3.12, 6.97, 31.23], [1.76, 5.11, 31.26], [6.54, 4.28, 29.96], [4.21, 6.04, 29.92], [1.96, 5.21, 28.44], [5.58, 5.33, 28.48], [4.13, 3.29, 28.52], [6.83, 4.55, 27.3]], "largest_force_eV_per_A": 0.019}, "notes_on_the_results": {"warnings": ["In the slab of KTaO₃, the elements' potentials have shifted from the bulk's by amounts that differ by 0.43 eV, and their mean places its edges.", "KTaO₃'s bare levels, and so the dipole, are those of its partly filled plane, and may be far from a real surface's. So may the line-up, where the crystals hardly bond.", "The joined cell has rearranged, moving an atom of O in ZrO₂ by 2.1 Å and an atom of O in KTaO₃ by 2.6 Å, and another search could end elsewhere.", "The crystals have begun to react or mix, and the values include that. These atoms have lost at least half of their shortest bonds to their own crystal, and are bonded to the other: 1 O of ZrO₂ (from Zr to Ta)."]}, "run_times": ["structure search with the learned potential PET-MAD and D3 (237 atoms): 712 s on 16 vCPUs (AMD EPYC).", "r²SCAN+rVV10 potentials and edges of a bulk crystal in our DFT code, 2 runs (3 to 5 atoms): 3 to 4 s each on 16 vCPUs (AMD EPYC).", "HSE06 band edges of a bulk crystal in our DFT code, 2 runs (3 to 5 atoms): 6 to 7 s each on 16 vCPUs (AMD EPYC, Intel Xeon).", "r²SCAN+rVV10 relaxation of a slab in our DFT code, 3 runs (105 to 237 atoms): 62 to 908 s each on 16 vCPUs (AMD EPYC).", "r²SCAN+rVV10 single point of a slab in our DFT code, 3 runs (105 to 237 atoms): 57 to 466 s each on 16 vCPUs (AMD EPYC)."]}